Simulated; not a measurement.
{"material": "Cmcm TiSi₂(001) on I-42d CdSiAs₂(110)", "family": "metals on semiconductors and insulators", "design": {"substrate": "CdSiAs2", "film": "TiSi2 Cmcm", "fit": 1}, "method": "One abrupt interface between two stoichiometric slabs in vacuum, at 0 K, with the film strained to the substrate. Indices are on the axes of each space group's standard setting. Each crystal was relaxed beforehand in r²SCAN+rVV10 in VASP. The learned potential PET-MAD ranked its faces and endings, and with D3 chose the arrangement, and but for magnetic metals and some other magnets set the film's thinning and inner displacements and each slab's far face, which DFT holds as they are. r²SCAN+rVV10 in our DFT code (PAW, 480 eV, dipole correction) relaxed up to 6 Å on each side of the interface, and the same atoms of each slab alone, for up to three pairs of endings. The values are those of the pair with the highest work of separation less the cost of its two cuts, which is the potential's less what the bare slabs gain in DFT. Band edges are those of the unstrained bulk crystals in HSE06, plus any spin–orbit shift from r²SCAN in VASP, lined up by the atoms' potentials in each slab's middle, and followed to the interface along any field there.", "check_against_measurements": {"summary": "The barriers were compared with published measurements on 249 pairs, whatever face was measured and with a pair's two barriers related by its measured gap, and were 0.45 eV off for electrons and 0.53 for holes (root mean square), with the largest misses on wide gaps. Their differences between two substrates under one metal beat predicting none, though for electrons only narrowly without the gaps of over 5 eV, but those between two metals on one substrate didn't: they were 0.44 eV off against 0.38, though 70% of those measured at 0.2 eV or more had the right sign. The works were compared with those of 62 pairs, mostly from liquid drops on ceramics or glass and then raised by 28% (the median by which the solid metals' calculated surface energies exceed their liquids' measured surface tensions), and were 0.76 J/m² too high on average, most of all on nitrides, SiC and diamond, and their differences were worse than predicting none (1.04 against 0.54 J/m²). The dipole is unchecked. Where two metals' barriers were calculated to differ by 0.65 eV or more, the measured difference was typically a third of that, so a ranking of metals is the calculation's, and may not hold in real contacts. The 25 electron barriers that were calculated at 0.6 eV or less, with 1.5 eV or more for holes, were 0.5 eV too low on average. About a fifth of the library was added after this comparison: most of its magnets, ordered alloys and semimetals, every crystal of over 24 atoms, and those with Pr, Nd or a noble gas. Eleven electron barriers with those metals, seven of them Cr's, were then 0.77 eV off, or 0.43 without Cr on BN, which was 2.2 eV too low. Three more were stopped unfinished.", "properties": {"electron barrier": {"bar": "missed, with an error in a change of substrate of 0.63 eV, against a bar of 0.40 and 1.31 for predicting no change", "least_change_taken_as_resolved": "0.65 eV"}, "hole barrier": {"bar": "missed, with an error in a change of substrate of 0.80 eV, against a bar of 0.40 and 1.71 for predicting no change", "least_change_taken_as_resolved": "0.8 eV"}}, "failed": {"a barrier's change between two metals on one substrate": "an error of 0.44 eV, against a bar of 0.40 and 0.38 for predicting no change", "work of separation": "an error in a change of 1.04 J/m², against a bar of 0.45 and 0.54 for predicting no change"}}, "known_limit": "Against measurements of liquid metals on crystals with a gap, this method's works of separation did worse than predicting no change. They are those of ideal, clean faces, and can be many times the measured ones, above all on diamond, SiC and nitrides. Our DFT code often warns that a k-mesh, which is shifted off Γ, lacks the crystal's symmetry. For 107 bulk crystals with that warning, the HSE06 gaps were within 0.1 eV of VASP's. Its effect on the slabs is untested.", "warnings": ["Nothing tests how far the two crystals would react in time, or whether this interface could be grown. Other faces, endings or oxygen contents can give very different values."], "substrate": {"formula": "CdSiAs2", "space_group": "I-42d", "lattice_lengths_A": [5.9, 5.9, 10.918], "face": "(110)", "cells_in_the_ending": 1, "outer_planes_before_relaxing": "CdSiAs, As at 0.3 Å, CdSiAs at 2.2 Å, As at 2.4 Å", "on_the_relaxed_bare_face": "each element's outermost atom lies at a depth of 0.0 Å for As, 0.9 Å for Cd and 1.0 Å for Si", "hse06_gap_eV": 1.45, "r2scan_rvv10_gap_without_spin_orbit_coupling_eV": 1.13, "spin_orbit_coupling_included": true, "bare_ionisation_energy_eV": 5.32, "bare_electron_affinity_eV": 3.86}, "film": {"formula": "TiSi2", "space_group": "Cmcm", "lattice_lengths_A": [3.522, 13.501, 3.563], "face": "(001)", "cells_in_the_ending": 1, "outer_planes_before_relaxing": "TiSi₂, TiSi₂ at 1.8 Å", "on_the_relaxed_bare_face": "each element's outermost atom lies at a depth of 0.0 Å for Si and 0.2 Å for Ti", "note": "The lattice lengths are the unstrained crystal's, and the bare levels the strained film's.", "bare_work_function_eV": 4.47}, "fit": "2 cells of TiSi₂(001) on 1 of CdSiAs₂(110), with [1-10] along [1-11], in 45.5 Å² and 86 atoms; the film is strained by −1.4% and −2.9% in the plane and +1.4% along its normal", "values": {"electron_barrier_eV": 0.53, "hole_barrier_eV": 0.92, "work_of_separation_J_per_m2": 1.37, "shortest_distance_across_A": 2.3, "interface_dipole_eV": 0.08}, "standard_errors": {}, "definitions": {"electron_barrier_eV": "The substrate's conduction edge less the Fermi level.", "hole_barrier_eV": "The Fermi level less the substrate's valence edge.", "work_of_separation_J_per_m2": "The energy to part the interface into two relaxed slabs, with the film still strained.", "shortest_distance_across_A": "The shortest distance between an atom of the substrate and one of the film.", "interface_dipole_eV": "How far joining raises the film's levels against the substrate's, from where a common vacuum level puts them."}, "search": ["the learned potential PET-MAD, with D3's dispersion, relaxed 32 placings, and has a work of separation of 1.60 J/m² for this one", "CdSiAs₂ ends, before relaxing and in one cell of its face, in CdSiAs, As at 0.3 Å, CdSiAs at 2.2 Å, As at 2.4 Å", "TiSi₂ ends, before relaxing and in one cell of its face, in TiSi₂, TiSi₂ at 1.8 Å"], "other_endings": [], "bonding": "shortest distance across 2.30 Å (Si–As, the film's atom first); contacts within 1.17 times their covalent radii and 0.7 Å of both atoms' shortest: Si–As 4.4 per nm² at 2.30–2.48 Å, Si–Si 2.2 per nm² at 2.35 Å, Ti–Si 4.4 per nm² at 2.55–2.69 Å, Ti–As 6.6 per nm² at 2.63–2.85 Å, Si–Cd 6.6 per nm² at 2.77–2.93 Å", "structure": {"cell_A": [[6.871, 0.0, 0.0], [-1.804, 6.629, 0.0], [0.0, 0.0, 48.0]], "symbols": "As Cd Si As As Cd Si As As Cd Si As As Cd Si As As Cd Si As As Cd Si As As Cd Si As As Cd Si As As Cd Si As As Cd Si As As Cd Si As Ti Si Si Ti Si Si Ti Si Si Ti Si Si Ti Si Si Ti Si Si Ti Si Si Ti Si Si Ti Si Si Ti Si Si Ti Si Si Ti Si Si Ti Si Si Ti Si Si", "substrate_atoms": 44, "positions_from_the_learned_potential_A": [[2.68, 6.02, 6.87], [2.22, 3.59, 7.77], [6.37, 0.14, 7.83], [-0.19, 2.44, 7.37], [-0.79, 5.72, 9.26], [1.73, 6.61, 9.34], [5.93, 3.35, 9.41], [3.7, 2.6, 9.67], [0.25, 2.64, 11.36], [0.02, 0.02, 11.55], [2.5, 3.31, 11.56], [2.62, 5.67, 11.69], [3.52, 2.35, 13.46], [-0.9, 3.31, 13.62], [3.44, -0.0, 13.62], [-0.62, 5.93, 13.79], [2.82, 5.93, 15.54], [2.53, 3.31, 15.71], [0.0, -0.0, 15.71], [0.08, 2.35, 15.88], [-0.82, 5.67, 17.63], [3.44, -0.0, 17.8], [-0.9, 3.31, 17.8], [3.72, 2.62, 17.96], [0.28, 2.62, 19.71], [0.0, -0.0, 19.88], [2.53, 3.31, 19.88], [2.61, 5.67, 20.05], [3.52, 2.35, 21.8], [-0.9, 3.31, 21.97], [3.44, -0.0, 21.97], [-0.62, 5.93, 22.14], [2.86, 5.86, 23.82], [2.47, 3.26, 24.04], [6.86, 0.03, 24.03], [0.02, 2.38, 24.28], [-0.8, 5.71, 25.94], [3.51, 0.05, 25.97], [5.89, 3.36, 26.2], [3.67, 2.65, 26.32], [0.28, 2.7, 28.14], [5.06, 6.53, 28.15], [2.69, 2.37, 28.43], [2.15, 5.81, 28.47], [1.62, 3.98, 40.95], [4.0, 2.84, 41.13], [-0.78, 5.11, 41.0], [4.23, 4.65, 39.21], [1.74, 5.78, 39.21], [-0.27, 3.48, 39.25], [1.61, 3.97, 37.41], [4.15, 2.85, 37.42], [-0.75, 5.13, 37.42], [4.25, 4.65, 35.65], [1.72, 5.78, 35.65], [-0.26, 3.49, 35.65], [1.61, 3.97, 33.86], [4.12, 2.84, 33.88], [-0.73, 5.13, 33.89], [4.23, 4.64, 32.15], [1.75, 5.79, 32.07], [-0.27, 3.51, 32.05], [1.59, 4.01, 30.28], [4.16, 2.93, 30.19], [-0.87, 5.15, 30.31], [2.52, 0.66, 40.95], [3.1, 6.15, 41.13], [0.12, 1.8, 41.0], [5.13, 1.33, 39.21], [2.64, 2.47, 39.21], [0.63, 0.17, 39.25], [2.51, 0.66, 37.41], [3.25, 6.17, 37.42], [0.15, 1.82, 37.42], [5.15, 1.33, 35.65], [2.63, 2.46, 35.65], [0.64, 0.18, 35.65], [2.52, 0.66, 33.87], [3.23, 6.17, 33.87], [0.16, 1.83, 33.86], [5.14, 1.36, 32.12], [2.66, 2.47, 32.03], [0.67, 0.13, 32.12], [2.53, 0.61, 30.32], [3.42, 6.22, 30.33], [0.1, 1.75, 30.4]], "relaxed_positions_A": [[2.68, 6.02, 6.87], [2.22, 3.59, 7.77], [6.37, 0.14, 7.83], [-0.19, 2.44, 7.37], [-0.79, 5.72, 9.26], [1.73, 6.61, 9.34], [5.93, 3.35, 9.41], [3.7, 2.6, 9.67], [0.25, 2.64, 11.36], [0.02, 0.02, 11.55], [2.5, 3.31, 11.56], [2.62, 5.67, 11.69], [3.52, 2.35, 13.46], [-0.9, 3.31, 13.62], [3.44, 0.0, 13.62], [-0.62, 5.93, 13.79], [2.82, 5.93, 15.54], [2.53, 3.31, 15.71], [0.0, 0.0, 15.71], [0.08, 2.35, 15.88], [-0.82, 5.67, 17.63], [3.44, 0.0, 17.8], [-0.9, 3.31, 17.8], [3.72, 2.62, 17.96], [0.28, 2.62, 19.71], [0.0, 0.0, 19.88], [2.53, 3.31, 19.88], [2.61, 5.67, 20.05], [3.52, 2.35, 21.8], [-0.9, 3.31, 21.97], [3.44, 0.0, 21.97], [-0.62, 5.93, 22.14], [2.86, 5.84, 23.82], [2.44, 3.24, 24.04], [6.86, 0.01, 24.04], [-0.01, 2.36, 24.26], [-0.77, 5.7, 25.92], [3.55, 0.1, 25.98], [5.88, 3.35, 26.19], [3.65, 2.69, 26.34], [0.33, 2.65, 28.1], [5.03, 6.53, 28.13], [2.76, 2.37, 28.49], [2.12, 5.81, 28.49], [1.61, 3.97, 41.03], [4.0, 2.83, 41.21], [-0.79, 5.11, 41.08], [4.22, 4.65, 39.29], [1.73, 5.78, 39.3], [-0.28, 3.48, 39.34], [1.6, 3.97, 37.49], [4.14, 2.85, 37.51], [-0.76, 5.13, 37.51], [4.24, 4.65, 35.73], [1.72, 5.78, 35.73], [-0.27, 3.49, 35.73], [1.61, 3.97, 33.92], [4.1, 2.84, 33.94], [-0.75, 5.13, 33.94], [4.22, 4.65, 32.2], [1.73, 5.77, 32.1], [-0.27, 3.5, 32.08], [1.58, 3.97, 30.29], [4.22, 2.94, 30.24], [-0.9, 5.13, 30.32], [2.51, 0.66, 41.03], [3.09, 6.15, 41.21], [0.11, 1.79, 41.08], [5.13, 1.33, 39.29], [2.63, 2.47, 39.3], [0.63, 0.16, 39.34], [2.5, 0.65, 37.49], [3.24, 6.16, 37.51], [0.15, 1.82, 37.51], [5.14, 1.33, 35.73], [2.62, 2.46, 35.73], [0.64, 0.17, 35.73], [2.52, 0.66, 33.93], [3.21, 6.16, 33.94], [0.15, 1.83, 33.91], [5.13, 1.34, 32.16], [2.66, 2.48, 32.06], [0.66, 0.14, 32.14], [2.54, 0.61, 30.32], [3.4, 6.2, 30.36], [0.08, 1.75, 30.4]], "largest_force_eV_per_A": 0.015}, "run_times": ["structure search with the learned potential PET-MAD and D3 (86 atoms): 180 s on 16 vCPUs (AMD EPYC).", "r²SCAN+rVV10 potentials and edges of a bulk crystal in our DFT code (8 atoms): 9 s on 16 vCPUs (Intel Xeon).", "HSE06 band edges of a bulk crystal in our DFT code (8 atoms): 12 s on 16 vCPUs (AMD EPYC).", "r²SCAN+rVV10 relaxation of a slab in our DFT code, 3 runs (42 to 86 atoms): 56 to 264 s each on 16 vCPUs (AMD EPYC).", "r²SCAN+rVV10 single point of a slab in our DFT code, 3 runs (42 to 86 atoms): 24 to 209 s each on 16 vCPUs (AMD EPYC)."]}